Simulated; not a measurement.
{"formula": "K3Al2Sb3", "space_group": "Cmcm", "property": "band gap", "method": {"name": "HSE06, without phonons or spin–orbit coupling, but for the values that name the coupling", "program": "dft", "known_error": "In our tests on 150 semiconductors to which it gave 1 to 4 eV, HSE06 missed the measured gap by 0.3 eV on average, and was up to about 1 eV too narrow in ionic ones."}, "notes": ["The change that spin–orbit coupling makes to the gap is from HSE06 made self-consistent with it.", "Coordinates of k are in the reciprocal axes of the conventional cell."], "structure": {"cell": {"a": 20.839, "b": 7.763, "c": 6.705}, "sites": [["K", "4c", 0, 0.1378, 0.25], ["K", "8g", 0.1794, 0.8252, 0.25], ["Al", "8e", 0.4179, 0, 0], ["Sb", "4c", 0, 0.6894, 0.25], ["Sb", "8g", 0.1507, 0.3092, 0.25]], "relaxed_in": "r²SCAN+rVV10", "starting_structure": "a guess, made by putting other elements into another crystal's structure, and relaxing or resizing it with learned potentials"}, "values": {"band_gap_eV": 1.09, "gap_type": "direct", "valence_top_at": "zone-boundary point k = (1, 0, 0)", "conduction_bottom_at": "zone-boundary point k = (1, 0, 0)", "least_direct_gap_eV": 1.09, "band_gap_with_spin_orbit_eV": 1.08, "least_direct_gap_with_spin_orbit_eV": 1.08}, "ground_state": {"method": "r²SCAN+rVV10", "program": "dft", "energy_above_hull_meV_per_atom": 0, "band_gap_eV": 0.81, "band_gap_with_spin_orbit_eV": 0.81, "magnetic_order": "none"}, "notes_on_the_results": {"notes": ["The remaining notes are on the crystal's structure and ground state.", "The crystal's relaxation began in space group P2_1/m with 16 atoms in the primitive cell, and ended within 0.03 Å of the higher symmetry of space group Cmcm."]}, "run_times": {"this_property": ["HSE06 single point with band energies (16 atoms, 36 k-points, bands at 7 k-points): 21 s on 32 vCPUs (AMD EPYC).", "HSE06 single point with band energies (16 atoms, 12 k-points, bands at 1 k-point): 15 s on 16 vCPUs (Intel Xeon).", "HSE06+SOC single point with band energies (16 atoms, 12 k-points, bands at 1 k-point): 69 s on 32 vCPUs (Intel Xeon).", "Together these used 52 vCPU-minutes."]}}